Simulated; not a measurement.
{"formula": "Ba2Cu2Sn", "space_group": "C2/c", "property": "orbital make-up of the electronic states", "method": {"name": "r²SCAN, with Löwdin's projections of the states", "program": "our DFT code", "known_error": "In our tests on 61 crystals, our DFT code and VASP agreed within 0.05 eV on a centre and 1 point on a share nine times in ten, but another choice of orbitals often changes a share by 10 to 60% of itself, and typically moves a centre by 0.1 eV, or by 0.3 for an early metal's d and 0.7 for a metal's p."}, "notes": ["Our DFT code projects the states on free atoms' orbitals, made orthogonal by Löwdin's method, and our own script averages over energy, so counts and shares are approximate.", "A shell's centre is the mean energy of the middle 80% of its filled states, over all its element's atoms, and its marks are the means around their 10% and 90% points. Its count includes its share of the bonds, so a formally empty shell has one too.", "Energies are from the Fermi level, and states are counted down to −12 eV, or −17 for Ba 5p, Sn 5s and Sn 5p. A shell may have gaps between its marks, so its centre is a mean and needn't be a level. Weight in a distant band can pull a mark far out, and the centre too.", "Densities of states are of both spins, and are converged to about 5%, except beside narrow peaks and in dips. Those at the Fermi level are averaged over about 0.1 eV, so beside a steep edge they take in its tail.", "The rest of the states lies in shells that aren't named, such as most elements' outer s, or in no orbital, as between the atoms. Most metals' empty p shells aren't projected on, so their neighbours' counts and shares take in part of that weight.", "The empty d shell of Ba is projected on for the shares, and not for the counts.", "The d shell of Ba is wide enough to take in part of the neighbours' states, so its weight at the Fermi level can be too high.", "These states are calculated without spin–orbit coupling, which would split Ba 5p and Sn 5p."], "caution": "The crystal's structure or ground state is in some doubt; see the notes after the results.", "values": {"filled_shells": {"Ba 5p": {"electrons_per_atom": 6.0, "centre_eV": -14.07, "lower_mark_eV": -14.5, "upper_mark_eV": -13.7}, "Cu 3d": {"electrons_per_atom": 9.8, "centre_eV": -2.82, "lower_mark_eV": -3.2, "upper_mark_eV": -2.3}, "Sn 5s": {"electrons_per_atom": 1.7, "centre_eV": -7.05, "lower_mark_eV": -7.6, "upper_mark_eV": -3.9}, "Sn 5p": {"electrons_per_atom": 4.0, "centre_eV": -1.72, "lower_mark_eV": -4.1, "upper_mark_eV": -0.5}}, "states_at_the_fermi_level_per_eV_per_atom": 0.091, "mean_states_per_eV_per_atom_in_ranges_from_the_fermi_level": {"−1.5 to 0 eV": 0.54, "−0.3 to 0 eV": 0.18, "0 to 0.3 eV": 0.32, "0 to 1.5 eV": 0.7}, "shares_at_the_fermi_level_percent": {"Ba 5d": 49, "Sn 5p": 19, "Cu 3d": 7, "Sn 5s": 2, "the rest": 23}, "states_at_the_fermi_level_per_eV_per_atom_of_its_element": {"Ba 5d": 0.11, "Cu 3d": 0.016, "Sn 5s": 0.008, "Sn 5p": 0.088}}, "structure": {"cell": {"a": 10.571, "b": 6.198, "c": 8.84, "beta": 105.59}, "sites": [["Ba", "8f", 0.1462, 0.1468, 0.1469], ["Cu", "8f", 0.1469, 0.3611, 0.4897], ["Sn", "4e", 0, 0.6363, 0.25]], "relaxed_in": "r²SCAN", "starting_structure": "a guess, made by putting other elements into a known structure and scaling its cell"}, "ground_state": {"method": "r²SCAN", "program": "our DFT code", "energy_above_hull_meV_per_atom": 169, "magnetic_order": "none"}, "notes_on_the_results": {"notes": ["Within 1.5 eV of the Fermi level the density of states, per eV and atom and averaged over about 0.1 eV, is highest (1.10) at +1.25 eV. Within 1.5 eV of the Fermi level it is lowest (0.082) at −0.05 eV.", "The remaining notes are on the crystal's structure and ground state.", "The ground state's bands, in r²SCAN, touch or overlap only slightly, and that functional can close a real gap."]}, "run_times": {"this_property": ["Our DFT code, r²SCAN single point with density of states, 2 runs (10 atoms, 196 k-points, 1,352-point k-mesh for the density of states): 49 to 53 s each on 16 vCPUs (AMD EPYC).", "Of these, the runs added for the analysis of the shells (methods run: r²SCAN) used 14 vCPU-minutes.", "Of these, the runs added for the analysis of the Fermi level (methods run: r²SCAN) used 13 vCPU-minutes.", "A calculation may also rest on runs that weren't added for it."]}}